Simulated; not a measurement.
{"material": "I4/m Ta₄N₅(001) on P2/c GdTaO₄(11-1)", "family": "metals on semiconductors and insulators", "design": {"substrate": "GdTaO4", "film": "Ta4N5", "fit": 1}, "method": "One abrupt interface between two stoichiometric slabs in vacuum, at 0 K, with the film strained to the substrate. Indices are on the axes of each space group's standard setting. Each crystal was relaxed beforehand in r²SCAN+rVV10 in VASP. The learned potential PET-MAD ranked its faces and endings, and with D3 chose the arrangement, and but for magnetic metals and some other magnets set the film's thinning and inner displacements and each slab's far face, which DFT holds as they are. r²SCAN+rVV10 in our DFT code (PAW, 480 eV, dipole correction) relaxed up to 6 Å on each side of the interface, and the same atoms of each slab alone, for up to three pairs of endings. The values are those of the pair with the highest work of separation less the cost of its two cuts, which is the potential's less what the bare slabs gain in DFT. Band edges are those of the unstrained bulk crystals in HSE06, plus any spin–orbit shift from r²SCAN in VASP, lined up by the atoms' potentials in each slab's middle, and followed to the interface along any field there.", "check_against_measurements": {"summary": "The barriers were compared with published measurements on 249 pairs, whatever face was measured and with a pair's two barriers related by its measured gap, and were 0.45 eV off for electrons and 0.53 for holes (root mean square), with the largest misses on wide gaps. Their differences between two substrates under one metal beat predicting none, though for electrons only narrowly without the gaps of over 5 eV, but those between two metals on one substrate didn't: they were 0.44 eV off against 0.38, though 70% of those measured at 0.2 eV or more had the right sign. The works were compared with those of 62 pairs, mostly from liquid drops on ceramics or glass and then raised by 28% (the median by which the solid metals' calculated surface energies exceed their liquids' measured surface tensions), and were 0.76 J/m² too high on average, most of all on nitrides, SiC and diamond, and their differences were worse than predicting none (1.04 against 0.54 J/m²). The dipole is unchecked. Where two metals' barriers were calculated to differ by 0.65 eV or more, the measured difference was typically a third of that, so a ranking of metals is the calculation's, and may not hold in real contacts. The 25 electron barriers that were calculated at 0.6 eV or less, with 1.5 eV or more for holes, were 0.5 eV too low on average. About a fifth of the library was added after this comparison: most of its magnets, ordered alloys and semimetals, every crystal of over 24 atoms, and those with Pr, Nd or a noble gas. Eleven electron barriers with those metals, seven of them Cr's, were then 0.77 eV off, or 0.43 without Cr on BN, which was 2.2 eV too low. Three more were stopped unfinished.", "properties": {"electron barrier": {"bar": "missed, with an error in a change of substrate of 0.63 eV, against a bar of 0.40 and 1.31 for predicting no change", "least_change_taken_as_resolved": "0.65 eV"}, "hole barrier": {"bar": "missed, with an error in a change of substrate of 0.80 eV, against a bar of 0.40 and 1.71 for predicting no change", "least_change_taken_as_resolved": "0.8 eV"}}, "failed": {"a barrier's change between two metals on one substrate": "an error of 0.44 eV, against a bar of 0.40 and 0.38 for predicting no change", "work of separation": "an error in a change of 1.04 J/m², against a bar of 0.45 and 0.54 for predicting no change"}}, "known_limit": "Against measurements of liquid metals on crystals with a gap, this method's works of separation did worse than predicting no change. They are those of ideal, clean faces, and can be many times the measured ones, above all on diamond, SiC and nitrides. Where our DFT code holds a lanthanide's 4f shell in the core, it uses pslibrary's PAW files with an added f projector. That projector was set by agreement with VASP, so a repeat in VASP isn't wholly independent.", "warnings": ["The 4f electrons of Gd are held in the core, as for a trivalent atom, by pslibrary's PAW files with an added f projector that was set by agreement with VASP.", "Nothing tests how far the two crystals would react in time, or whether this interface could be grown. Other faces, endings or oxygen contents can give very different values."], "caution": "Some of these results are doubtful; see the notes after them.", "substrate": {"formula": "GdTaO4", "space_group": "P2/c", "lattice_lengths_A": [5.141, 5.462, 5.326], "face": "(11-1)", "cells_in_the_ending": 1, "outer_planes_before_relaxing": "O₃, Gd₂TaO at 1.0 Å, TaO at 1.3 Å, O₃ at 2.0 Å", "on_the_relaxed_bare_face": "each element's outermost atom lies at a depth of 0.0 Å for O, 1.1 Å for Ta and 1.1 Å for Gd", "hse06_gap_eV": 5.6, "r2scan_rvv10_gap_without_spin_orbit_coupling_eV": 4.54, "spin_orbit_coupling_included": true, "bare_ionisation_energy_eV": 8.11, "bare_electron_affinity_eV": 2.51}, "film": {"formula": "Ta4N5", "space_group": "I4/m", "lattice_lengths_A": [6.849, 6.849, 4.263], "face": "(001)", "cells_in_the_ending": 1, "outer_planes_before_relaxing": "Ta₄N₅, Ta₄N₅ at 2.1 Å", "on_the_relaxed_bare_face": "each element's outermost atom lies at a depth of 0.0 Å for N and 0.4 Å for Ta", "note": "The lattice lengths are the unstrained crystal's, and the bare levels the strained film's.", "bare_work_function_eV": 2.81}, "fit": "2 cells of Ta₄N₅(001) on 2 of GdTaO₄(11-1), with [100] along [101], in 93.5 Å² and 252 atoms; the film is strained by +1.9% and −2.2% in the plane and +0.2% along its normal", "values": {"electron_barrier_eV": 0.97, "hole_barrier_eV": 4.64, "work_of_separation_J_per_m2": 1.61, "shortest_distance_across_A": 2.01, "interface_dipole_eV": -0.66}, "standard_errors": {}, "definitions": {"electron_barrier_eV": "The substrate's conduction edge less the Fermi level.", "hole_barrier_eV": "The Fermi level less the substrate's valence edge.", "work_of_separation_J_per_m2": "The energy to part the interface into two relaxed slabs, with the film still strained.", "shortest_distance_across_A": "The shortest distance between an atom of the substrate and one of the film.", "interface_dipole_eV": "How far joining raises the film's levels against the substrate's, from where a common vacuum level puts them."}, "search": ["the learned potential PET-MAD, with D3's dispersion, relaxed 32 placings, and has a work of separation of 1.52 J/m² for this one", "GdTaO₄ ends, before relaxing and in one cell of its face, in O₃, Gd₂TaO at 1.0 Å, TaO at 1.3 Å, O₃ at 2.0 Å", "Ta₄N₅ ends, before relaxing and in one cell of its face, in Ta₄N₅, Ta₄N₅ at 2.1 Å", "the potential has no spin, and was given Y in place of Gd"], "other_endings": [], "bonding": "shortest distance across 2.01 Å (Ta–O, the film's atom first); contacts within 1.17 times their covalent radii and 0.7 Å of both atoms' shortest: Ta–O 7.5 per nm² at 2.01–2.49 Å, N–Ta 1.1 per nm² at 2.21 Å, N–Gd 4.3 per nm² at 2.63–3.11 Å, Ta–Ta 1.1 per nm² at 2.96 Å, Ta–Gd 1.1 per nm² at 3.53 Å", "structure": {"cell_A": [[6.959, 0.0, 0.0], [-0.278, 13.431, 0.0], [0.0, 0.0, 44.8]], "symbols": "O O O O Ta Gd Gd Ta O O O O O O O O Ta Gd Gd Ta O O O O O O O O Ta Gd Gd Ta O O O O O O O O Ta Gd Gd Ta O O O O O O O O Ta Gd Gd Ta O O O O O O O O Ta Gd Gd Ta O O O O O O O O Ta Gd Gd Ta O O O O O O O O Ta Gd Gd Ta O O O O O O O O Ta Gd Gd Ta O O O O O O O O Ta Gd Gd Ta O O O O O O O O Ta Gd Gd Ta O O O O O O O O Ta Gd Gd Ta O O O O Ta Ta Ta Ta N N N N N Ta Ta Ta Ta N N N N N Ta Ta Ta Ta N N N N N Ta Ta Ta Ta N N N N N Ta Ta Ta Ta N N N N N Ta Ta Ta Ta N N N N N Ta Ta Ta Ta N N N N N Ta Ta Ta Ta N N N N N Ta Ta Ta Ta N N N N N Ta Ta Ta Ta N N N N N Ta Ta Ta Ta N N N N N Ta Ta Ta Ta N N N N N", "substrate_atoms": 144, "positions_from_the_learned_potential_A": [[2.69, 3.65, 7.05], [6.58, 4.02, 7.49], [5.07, 6.42, 7.37], [4.56, 0.16, 7.8], [1.39, 2.98, 8.19], [3.04, 6.04, 8.19], [4.83, 2.5, 8.27], [6.46, 5.74, 8.31], [-0.02, 1.6, 8.17], [2.73, 2.03, 9.14], [1.34, 4.57, 9.24], [4.66, 4.6, 9.27], [6.35, 6.18, 10.26], [2.99, 6.36, 10.44], [5.13, 2.01, 10.48], [0.88, 2.49, 11.12], [4.65, 5.11, 11.17], [3.0, 1.57, 11.31], [1.17, 4.82, 11.46], [6.49, 1.28, 11.54], [3.29, 3.91, 11.6], [6.02, 4.37, 12.2], [1.22, 0.07, 12.26], [4.77, 0.2, 12.43], [6.37, 1.76, 13.45], [2.96, 1.88, 13.63], [1.49, 4.31, 13.69], [4.22, 4.76, 14.32], [4.66, 0.69, 14.35], [6.33, 3.86, 14.48], [1.18, 0.37, 14.58], [2.85, 3.54, 14.71], [6.64, 6.19, 14.74], [2.41, 6.64, 15.38], [4.56, 2.35, 15.43], [1.15, 2.47, 15.61], [2.75, 4.03, 16.63], [6.3, 4.16, 16.81], [4.83, 6.58, 16.86], [4.22, 0.32, 17.5], [1.04, 2.96, 17.53], [2.71, 6.14, 17.66], [4.52, 2.64, 17.76], [6.19, 5.82, 17.89], [6.64, 1.74, 17.92], [2.41, 2.2, 18.56], [0.94, 4.62, 18.61], [4.49, 4.75, 18.79], [6.09, 6.3, 19.81], [2.67, 6.41, 19.99], [4.82, 2.12, 20.07], [0.6, 2.58, 20.7], [4.41, 5.22, 20.68], [2.7, 1.68, 20.79], [0.95, 4.92, 20.86], [6.2, 1.37, 21.06], [3.06, 4.0, 21.08], [5.81, 4.45, 21.69], [0.94, 0.17, 21.81], [4.4, 0.26, 21.97], [6.07, 1.78, 23.02], [2.65, 1.95, 23.12], [1.38, 4.49, 23.1], [4.09, 4.81, 23.94], [4.32, 0.66, 23.85], [6.22, 3.99, 23.82], [0.81, 0.48, 24.08], [2.63, 3.63, 24.2], [6.35, 6.3, 24.26], [5.4, 13.15, 24.78], [4.23, 2.29, 24.9], [0.88, 2.86, 24.95], [6.03, 10.37, 7.05], [2.96, 10.73, 7.49], [1.45, 13.14, 7.37], [0.94, 6.88, 7.8], [4.73, 9.7, 8.19], [6.38, 12.75, 8.19], [1.21, 9.21, 8.27], [2.84, 12.46, 8.31], [3.32, 8.31, 8.17], [6.07, 8.75, 9.14], [4.68, 11.29, 9.24], [1.04, 11.31, 9.27], [2.73, 12.89, 10.26], [6.33, 13.08, 10.44], [1.51, 8.73, 10.48], [4.22, 9.21, 11.12], [1.03, 11.83, 11.17], [6.34, 8.28, 11.31], [4.51, 11.54, 11.46], [2.87, 8.0, 11.54], [6.63, 10.63, 11.6], [2.41, 11.08, 12.2], [4.56, 6.79, 12.26], [1.15, 6.92, 12.43], [2.75, 8.47, 13.45], [6.3, 8.6, 13.63], [4.83, 11.02, 13.69], [0.6, 11.48, 14.32], [1.04, 7.4, 14.35], [2.71, 10.58, 14.48], [4.52, 7.08, 14.58], [6.19, 10.26, 14.71], [3.02, 12.9, 14.74], [5.75, 13.36, 15.38], [0.94, 9.06, 15.43], [4.49, 9.19, 15.61], [6.09, 10.75, 16.63], [2.68, 10.87, 16.81], [1.21, 13.3, 16.86], [0.6, 7.03, 17.5], [4.38, 9.68, 17.53], [6.05, 12.85, 17.66], [0.9, 9.36, 17.76], [2.57, 12.53, 17.89], [3.02, 8.46, 17.92], [5.75, 8.91, 18.56], [4.28, 11.34, 18.61], [0.87, 11.46, 18.79], [2.47, 13.02, 19.81], [6.01, 13.15, 20.0], [1.19, 8.86, 20.03], [3.94, 9.29, 20.66], [0.76, 11.93, 20.7], [6.04, 8.41, 20.78], [4.22, 11.61, 20.86], [2.57, 8.1, 21.01], [6.34, 10.72, 21.08], [2.13, 11.17, 21.71], [4.29, 6.87, 21.78], [0.81, 7.01, 21.92], [2.43, 8.54, 22.92], [6.03, 8.68, 23.12], [4.5, 11.15, 23.09], [0.34, 11.63, 23.76], [0.72, 7.55, 23.79], [2.47, 10.64, 23.96], [4.25, 7.15, 24.01], [5.89, 10.45, 24.09], [2.6, 13.04, 24.57], [2.08, 6.65, 24.81], [0.7, 9.32, 24.85], [4.13, 9.19, 24.9], [4.52, 0.03, 37.41], [1.75, 1.61, 37.41], [5.79, 2.78, 37.4], [0.2, 12.28, 37.4], [6.61, 0.82, 37.75], [2.19, 12.99, 37.64], [3.8, 2.08, 37.64], [5.12, 11.55, 37.64], [0.87, 3.52, 37.64], [1.11, 3.52, 35.44], [4.87, 11.55, 35.44], [2.18, 12.8, 35.44], [3.81, 2.27, 35.43], [3.06, 4.17, 35.37], [5.94, 2.81, 35.42], [0.05, 12.26, 35.43], [1.74, 1.45, 35.43], [4.53, 0.18, 35.43], [4.64, 0.11, 33.3], [1.62, 1.52, 33.3], [5.82, 2.72, 33.29], [0.18, 12.36, 33.29], [6.61, 0.82, 33.27], [2.25, 12.95, 33.29], [3.74, 2.12, 33.28], [5.1, 11.53, 33.29], [0.9, 3.54, 33.29], [1.1, 3.48, 31.13], [4.9, 11.58, 31.13], [2.13, 12.78, 31.13], [3.86, 2.28, 31.13], [3.07, 4.18, 31.17], [5.94, 2.87, 31.2], [0.05, 12.2, 31.16], [1.82, 1.46, 31.19], [4.45, 0.17, 31.19], [4.7, 0.14, 29.08], [1.63, 1.48, 29.03], [5.86, 2.73, 29.06], [0.17, 12.32, 28.98], [6.64, 0.81, 29.1], [2.29, 12.87, 29.02], [3.74, 2.19, 29.05], [5.08, 11.57, 28.92], [0.97, 3.54, 29.04], [0.9, 3.26, 26.97], [5.3, 11.86, 26.66], [2.2, 12.8, 27.01], [3.93, 2.21, 27.0], [2.92, 4.14, 26.39], [5.88, 2.89, 26.91], [0.24, 12.24, 26.75], [1.89, 1.4, 26.9], [4.45, 0.17, 27.01], [4.38, 6.75, 37.41], [1.61, 8.32, 37.41], [5.65, 9.5, 37.4], [0.34, 5.57, 37.4], [6.48, 7.53, 37.75], [2.33, 6.27, 37.64], [3.66, 8.79, 37.64], [5.26, 4.84, 37.64], [0.73, 10.23, 37.64], [0.97, 10.24, 35.44], [5.01, 4.83, 35.44], [2.32, 6.08, 35.44], [3.67, 8.99, 35.43], [2.92, 10.89, 35.37], [5.8, 9.53, 35.42], [0.19, 5.54, 35.43], [1.6, 8.17, 35.43], [4.39, 6.9, 35.43], [4.5, 6.83, 33.3], [1.48, 8.24, 33.3], [5.68, 9.43, 33.29], [0.32, 5.64, 33.29], [6.47, 7.53, 33.27], [2.39, 6.24, 33.29], [3.6, 8.83, 33.28], [5.24, 4.82, 33.29], [0.76, 10.26, 33.29], [0.95, 10.19, 31.12], [5.03, 4.88, 31.12], [2.27, 6.08, 31.12], [3.73, 9.0, 31.13], [2.92, 10.89, 31.16], [5.81, 9.55, 31.2], [0.19, 5.48, 31.17], [1.69, 8.18, 31.19], [4.3, 6.9, 31.15], [4.5, 6.9, 28.97], [1.44, 8.2, 29.06], [5.7, 9.5, 29.08], [0.27, 5.62, 29.01], [6.45, 7.54, 29.05], [2.38, 6.17, 28.99], [3.6, 8.91, 29.02], [5.12, 4.82, 29.03], [0.83, 10.26, 29.0], [0.82, 10.01, 26.92], [5.14, 4.99, 27.04], [2.1, 6.18, 26.89], [3.85, 8.95, 26.9], [2.82, 10.88, 26.54], [5.75, 9.68, 26.96], [0.19, 5.4, 26.83], [1.74, 8.19, 26.99], [4.29, 6.88, 26.75]], "relaxed_positions_A": [[2.69, 3.65, 7.05], [6.58, 4.02, 7.49], [5.07, 6.42, 7.37], [4.56, 0.16, 7.8], [1.39, 2.98, 8.19], [3.04, 6.04, 8.19], [4.83, 2.5, 8.27], [6.46, 5.74, 8.31], [-0.02, 1.6, 8.17], [2.73, 2.03, 9.14], [1.34, 4.57, 9.24], [4.66, 4.6, 9.27], [6.35, 6.18, 10.26], [2.99, 6.36, 10.44], [5.13, 2.01, 10.48], [0.88, 2.49, 11.12], [4.65, 5.11, 11.17], [3.0, 1.57, 11.31], [1.17, 4.82, 11.46], [6.49, 1.28, 11.54], [3.29, 3.91, 11.6], [6.02, 4.37, 12.2], [1.22, 0.07, 12.26], [4.77, 0.2, 12.43], [6.37, 1.76, 13.45], [2.96, 1.88, 13.63], [1.49, 4.31, 13.69], [4.22, 4.76, 14.32], [4.66, 0.69, 14.35], [6.33, 3.86, 14.48], [1.18, 0.37, 14.58], [2.85, 3.54, 14.71], [6.64, 6.19, 14.74], [2.41, 6.64, 15.38], [4.56, 2.35, 15.43], [1.15, 2.47, 15.61], [2.75, 4.03, 16.63], [6.3, 4.16, 16.81], [4.83, 6.58, 16.86], [4.22, 0.32, 17.5], [1.04, 2.96, 17.53], [2.71, 6.14, 17.66], [4.52, 2.64, 17.76], [6.19, 5.82, 17.89], [6.64, 1.74, 17.92], [2.41, 2.2, 18.56], [0.94, 4.62, 18.61], [4.49, 4.75, 18.79], [6.09, 6.3, 19.81], [2.68, 6.42, 19.99], [4.84, 2.1, 20.07], [0.58, 2.57, 20.71], [4.4, 5.23, 20.7], [2.71, 1.68, 20.87], [0.96, 4.93, 20.92], [6.19, 1.36, 21.11], [3.07, 3.99, 21.07], [5.79, 4.45, 21.7], [0.92, 0.16, 21.85], [4.4, 0.28, 22.0], [6.06, 1.8, 23.05], [2.63, 1.96, 23.19], [1.37, 4.49, 23.13], [4.08, 4.82, 23.94], [4.29, 0.7, 23.91], [6.21, 4.0, 23.89], [0.77, 0.52, 24.25], [2.63, 3.65, 24.29], [6.39, 6.29, 24.31], [5.34, 13.19, 24.83], [4.23, 2.33, 24.95], [0.88, 2.89, 25.01], [6.03, 10.37, 7.05], [2.96, 10.73, 7.49], [1.45, 13.14, 7.37], [0.94, 6.88, 7.8], [4.73, 9.7, 8.19], [6.38, 12.75, 8.19], [1.21, 9.21, 8.27], [2.84, 12.46, 8.31], [3.32, 8.31, 8.17], [6.07, 8.75, 9.14], [4.68, 11.29, 9.24], [1.04, 11.31, 9.27], [2.73, 12.89, 10.26], [6.33, 13.08, 10.44], [1.51, 8.73, 10.48], [4.22, 9.21, 11.12], [1.03, 11.83, 11.17], [6.34, 8.28, 11.31], [4.51, 11.54, 11.46], [2.87, 8.0, 11.54], [6.63, 10.63, 11.6], [2.41, 11.08, 12.2], [4.56, 6.79, 12.26], [1.15, 6.92, 12.43], [2.75, 8.47, 13.45], [6.3, 8.6, 13.63], [4.83, 11.02, 13.69], [0.6, 11.48, 14.32], [1.04, 7.4, 14.35], [2.71, 10.58, 14.48], [4.52, 7.08, 14.58], [6.19, 10.26, 14.71], [3.02, 12.9, 14.74], [5.75, 13.36, 15.38], [0.94, 9.06, 15.43], [4.49, 9.19, 15.61], [6.09, 10.75, 16.63], [2.68, 10.87, 16.81], [1.21, 13.3, 16.86], [0.6, 7.03, 17.5], [4.38, 9.68, 17.53], [6.05, 12.85, 17.66], [0.9, 9.36, 17.76], [2.57, 12.53, 17.89], [3.02, 8.46, 17.92], [5.75, 8.91, 18.56], [4.28, 11.34, 18.61], [0.87, 11.46, 18.79], [2.47, 13.02, 19.81], [6.01, 13.15, 20.01], [1.21, 8.84, 20.04], [3.93, 9.29, 20.67], [0.77, 11.95, 20.73], [6.05, 8.4, 20.86], [4.23, 11.62, 20.91], [2.57, 8.09, 21.06], [6.37, 10.72, 21.09], [2.13, 11.18, 21.74], [4.27, 6.87, 21.8], [0.82, 7.02, 21.96], [2.42, 8.56, 22.95], [6.01, 8.64, 23.2], [4.53, 11.14, 23.13], [0.35, 11.66, 23.84], [0.73, 7.58, 23.85], [2.51, 10.67, 24.05], [4.27, 7.15, 24.11], [5.92, 10.46, 24.17], [2.6, 13.06, 24.65], [2.08, 6.67, 24.87], [0.71, 9.33, 24.9], [4.08, 9.18, 24.96], [4.54, 0.04, 37.49], [1.77, 1.62, 37.49], [5.81, 2.79, 37.49], [0.22, 12.3, 37.49], [6.64, 0.83, 37.83], [2.22, 13.0, 37.73], [3.82, 2.09, 37.73], [5.14, 11.56, 37.72], [0.89, 3.53, 37.72], [1.13, 3.53, 35.52], [4.89, 11.56, 35.52], [2.2, 12.81, 35.52], [3.83, 2.28, 35.52], [3.08, 4.19, 35.45], [5.96, 2.82, 35.51], [0.08, 12.27, 35.51], [1.76, 1.47, 35.51], [4.55, 0.2, 35.51], [4.66, 0.12, 33.38], [1.64, 1.54, 33.38], [5.84, 2.73, 33.38], [0.2, 12.37, 33.38], [6.63, 0.83, 33.36], [2.27, 12.96, 33.37], [3.76, 2.13, 33.37], [5.12, 11.54, 33.37], [0.92, 3.56, 33.37], [1.13, 3.49, 31.17], [4.95, 11.59, 31.18], [2.18, 12.78, 31.19], [3.88, 2.28, 31.19], [3.09, 4.19, 31.23], [5.97, 2.86, 31.31], [0.08, 12.26, 31.28], [1.85, 1.48, 31.29], [4.46, 0.17, 31.28], [4.73, 0.14, 29.14], [1.65, 1.51, 29.12], [5.88, 2.71, 29.18], [0.19, 12.33, 29.11], [6.67, 0.81, 29.15], [2.3, 12.9, 29.1], [3.75, 2.2, 29.1], [5.11, 11.58, 28.98], [0.96, 3.57, 29.11], [0.87, 3.28, 27.05], [5.26, 11.81, 26.72], [2.21, 12.79, 27.09], [3.94, 2.3, 27.08], [2.93, 4.18, 26.41], [5.93, 2.8, 27.01], [0.21, 12.31, 26.86], [1.91, 1.44, 27.0], [4.44, 0.21, 27.1], [4.4, 6.76, 37.49], [1.63, 8.34, 37.49], [5.68, 9.51, 37.49], [0.36, 5.58, 37.49], [6.5, 7.55, 37.83], [2.35, 6.28, 37.73], [3.68, 8.8, 37.73], [5.28, 4.85, 37.72], [0.76, 10.24, 37.72], [0.99, 10.25, 35.52], [5.03, 4.84, 35.52], [2.34, 6.09, 35.52], [3.7, 9.0, 35.52], [2.95, 10.9, 35.45], [5.82, 9.54, 35.51], [0.21, 5.55, 35.51], [1.62, 8.18, 35.51], [4.41, 6.91, 35.51], [4.52, 6.84, 33.38], [1.5, 8.25, 33.38], [5.7, 9.45, 33.38], [0.34, 5.65, 33.38], [6.49, 7.54, 33.36], [2.41, 6.25, 33.37], [3.62, 8.84, 33.37], [5.26, 4.83, 33.37], [0.78, 10.27, 33.37], [0.92, 10.21, 31.14], [5.06, 4.89, 31.17], [2.31, 6.1, 31.17], [3.75, 9.03, 31.18], [2.94, 10.9, 31.23], [5.83, 9.53, 31.31], [0.22, 5.51, 31.27], [1.71, 8.21, 31.28], [4.32, 6.9, 31.25], [4.53, 6.87, 29.06], [1.46, 8.21, 29.13], [5.73, 9.55, 29.19], [0.27, 5.67, 29.12], [6.45, 7.58, 29.1], [2.4, 6.19, 29.04], [3.66, 8.9, 29.06], [5.19, 4.8, 29.1], [0.88, 10.28, 29.04], [0.81, 10.11, 27.01], [5.13, 4.91, 27.12], [2.13, 6.24, 26.95], [3.82, 9.06, 26.94], [2.94, 10.93, 26.63], [5.78, 9.6, 27.05], [0.22, 5.42, 26.94], [1.75, 8.22, 27.07], [4.26, 6.87, 26.86]], "largest_force_eV_per_A": 0.509}, "notes_on_the_results": {"warnings": ["Relaxation hadn't settled in the joined cell (0.51 eV/Å)."]}, "run_times": ["structure search with the learned potential PET-MAD and D3 (252 atoms): 769 s on 16 vCPUs (AMD EPYC).", "r²SCAN+rVV10 potentials and edges of a bulk crystal in our DFT code (12 atoms): 5 s on 16 vCPUs (AMD EPYC).", "HSE06 band edges of a bulk crystal in our DFT code (12 atoms): 31 s on 16 vCPUs (AMD EPYC).", "r²SCAN+rVV10 relaxation of a slab in our DFT code, 4 runs (144 to 252 atoms): 405 to 5,988 s each on 16 vCPUs (AMD EPYC, Intel Xeon).", "r²SCAN+rVV10 single point of a slab in our DFT code (252 atoms): 4,786 s on 60 vCPUs (Intel Xeon).", "r²SCAN+rVV10 single point of a slab in our DFT code (144 atoms): 889 s on 16 vCPUs (AMD EPYC).", "r²SCAN+rVV10 relaxation of a slab in our DFT code (108 atoms): 221 s on 16 vCPUs (AMD EPYC).", "r²SCAN+rVV10 single point of a slab in our DFT code (108 atoms): 255 s on 16 vCPUs (Intel Xeon)."]}